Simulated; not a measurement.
{"series": "Thermal ALD on Ir(211) with Si2H6", "what_changes": "the metal's precursor", "about": "These values are gathered from the members' own records, and the series may have further members that aren't given here. A pair of members is compared in the methods that have both. The methods disagree on it if two put it in opposite orders, each by more than any stated margin, and it's otherwise too close to tell if one is within that margin. Signs are counted likewise. A percentage is null where the mean size is within the margin. Agreement between methods doesn't show that they're right.", "quantities": [{"quantity": "the lowest temperature at which one dose of the precursor by itself leaves a C atom a nm² in broken ligands, in K", "methods_and_checks": ["Our own mean-field simulations of thermal ALD on one face of the film, every 25 °C from 50 to 650 °C, with rate constants from plane-wave DFT: rev-vdW-DF2's structures and vibrations, and each functional's single points. Doses are 10 Pa of the precursor for 2 s and 100 Pa of each co-reactant for 10 s. optB88-vdW is close kin to rev-vdW-DF2, and RPBE has no dispersion, which can give a molecule a false barrier to landing. The model has only the film's own surface and buries free carbon only where a quantity says so, so it can miss the decomposition that ends a real window. It assumes that by-products never return, so that an uphill cycle can run, that a dose of Si or B limits itself, and that just one layer of a compound film can react in a cycle, and mixes freely. It also assumes that H and a co-reactant's own species don't crowd the precursor's, though in DFT's layers they do. Many windows rest on that, so a note gives rev-vdW-DF2's value with shared crowding where it differs. Each cycle has its own list of steps, whose choice can change a carbon-bearing precursor's growth hundreds of times, and decide whether there is any. A full layer can jam, since a step's products need their whole size in it, which can give a false lack of growth. Growth can be very sensitive to those sizes: making one residue 7% smaller cut one cycle's a hundredfold, and giving fragments that differ only in H their own sizes, in place of one, moved some onsets by over 200 K, in several functionals alike. Growth counts as the film's where it's near its composition, the precursor doesn't go on depositing with its residues, and no one foreign solid stays favoured, with over one atom a nm² of its foreign elements on the face, through all the doses (in unlimited growth, the precursor's) of the last cycle, or of most of the last ones where they swing. One usually is after some dose, so a real film may be impure. Growth doesn't count as self-limited where a longer dose of the precursor, or of a co-reactant with Al or Zn, was found to raise the deposit steeply, to several layers. All four functionals put every checked deposition from a halide, a carbonyl or RuO4 too far uphill, by about half of its enthalpy's mean size, so a lack of growth, or etching, may be false even where they agree. This model missed our pass mark against published processes (70% of each outcome right, and temperatures within 50 K, better than guessing their median and 75% in order). So did an earlier version, whose cases guided its changes. It ran at its own doses, on flat faces, and is fitted to no case, but wasn't built blind to any. Growth counted, self-limited or not, at any temperature that the paper tried, unless one foreign solid stayed favoured. The figures are rev-vdW-DF2's. Its new cases are too few for a pass. Of 6 processes that grew the metal, it grew it in 3, but all of those are just old cases with one more dose. In 6 that grew an oxide or a nitride, it grew no metal, but nothing else either. For 7 precursors, its temperatures of decomposition were a mean 219 K from the published ones (42% of the absolute temperature; +162 K with its sign), or 120 K (23%; +40 K) if their carbon can become graphite, against 85 K for guessing their median. Many of the published ones are only upper bounds, and one is disputed. On the old cases, which are no test of the changes, it grew the metal in 19 of the 24 that did (RPBE in 4, and rev-vdW-DF2 in 2 if every adsorbate crowds every other), and wrongly in 3 of the 11 that didn't. It was off by 78 K (16%; +58 K) in 18 lowest reported temperatures of growth, against 47 K for guessing, and by 267 K (50%; +255 K) in 8 of decomposition, or 126 K (24%; +37 K) with graphite, against 86 K. Temperatures outside 50 to 650 °C count as those ends, and without graphite 9 of the 15 precursors didn't decompose below 650 °C. Most of the processes that grew the metal burn the ligands of Ru, Rh or Ir, and none confirms the model's growth from a chloride, or of a silicide or an aluminide. The model also missed our pass mark on published processes for Co, Cu, Ni, Pt, W and four nitrides, with no silicide or aluminide among them. They were listed beforehand, but the model was then changed after runs on closely related cycles, and a few weren't calculated. In rev-vdW-DF2 it grew the metal in 13 of 15 that did (7 if every adsorbate crowds every other, and 4 in RPBE), though two of those were only a Cu precursor's own decomposition. The count stayed at 13 until more of nitrogen's steps were added, which made it 14, but that came after these results had been seen, so the gain is no test. It grew the metal in just 2 of 12 more that had been set aside as poorer tests. It grew a conducting nitride in 2 of 10 that did, and only from 450 °C. Of 28 that gave an oxide, another nitride or nothing, it wrongly grew the conductor in 11 (4 with that crowding), and nothing in 14. With O₂ or O₃ as the only co-reactant, all 12 processes of Co, Cu, Ni and W really gave oxides, but it gave the metal in 7. It was off by a mean 122 K (23% of the absolute temperature; +89 K with its sign) in 11 lowest reported temperatures of growth, most of all on the nitrides, against 79 K for guessing their median. In 11 temperatures of decomposition, many only bounds and none on Cu or Ni, it was off by 264 K (51%; +264 K), or 135 K (26%; +84 K) with graphite, against 66 K. Those figures count as 650 °C the 2 that didn't grow below that, and the 7 that didn't decompose (1 with graphite)."], "members": [{"member": "Ir(C2H4)2(acac)", "note": "Perhaps lower in rev-vdW-DF2, r²SCAN+rVV10, optB88-vdW and RPBE. In the model all sites are alike, and each fragment and top has the best place that was found, so on this face every site can act as the step's edge, and the terraces have no paths of their own. The precursor's carbon has no sink in the model's main runs, so any that stays shuts the face, and limits the growth by assumption. A lack of deposition by the precursor alone, or a window's upper end, is therefore no sign that it's stable. In the other limit, if its carbon can also become graphite with no barrier, which may be too easy, the precursor alone first goes on depositing at 200 °C in rev-vdW-DF2. Only bare C atoms and chains become graphite, so any other fragments can jam the face, and delay that by over 100 K.", "rev-vdW-DF2": 323.0, "r²SCAN+rVV10": 323.0, "optB88-vdW": 323.0, "RPBE": 323.0}, {"member": "Ir(acac)(CO)2", "note": "Perhaps lower in rev-vdW-DF2, r²SCAN+rVV10, optB88-vdW and RPBE. In the model all sites are alike, and each fragment and top has the best place that was found, so on this face every site can act as the step's edge, and the terraces have no paths of their own. As the precursor lands, a ligand already lets go of much of its hold on the metal, so its binding includes that, and its first barriers aren't those of the whole molecule. Whether a search finds such a form is partly chance, and can make similar precursors' binding differ by over 2 eV. The precursor's carbon has no sink in the model's main runs, so any that stays shuts the face, and limits the growth by assumption. A lack of deposition by the precursor alone, or a window's upper end, is therefore no sign that it's stable. In the other limit, if its carbon can also become graphite with no barrier, which may be too easy, the precursor alone first goes on depositing at 200 °C in rev-vdW-DF2. Only bare C atoms and chains become graphite, so any other fragments can jam the face, and delay that by over 100 K.", "rev-vdW-DF2": 323.0, "r²SCAN+rVV10": 323.0, "optB88-vdW": 323.0, "RPBE": 323.0}, {"member": "Ir(acac)3", "note": "None up to 923 K in RPBE. Perhaps lower in rev-vdW-DF2, r²SCAN+rVV10 and optB88-vdW. In the model all sites are alike, and each fragment and top has the best place that was found, so on this face every site can act as the step's edge, and the terraces have no paths of their own. The precursor's carbon has no sink in the model's main runs, so any that stays shuts the face, and limits the growth by assumption. A lack of deposition by the precursor alone, or a window's upper end, is therefore no sign that it's stable. In the other limit, if its carbon can also become graphite with no barrier, which may be too easy, the precursor alone first goes on depositing at 250 °C in rev-vdW-DF2. Only bare C atoms and chains become graphite, so any other fragments can jam the face, and delay that by over 100 K.", "rev-vdW-DF2": 323.0, "r²SCAN+rVV10": 323.0, "optB88-vdW": 323.0}, {"member": "Ir(hfac)(CO)2", "note": "Perhaps lower in rev-vdW-DF2, r²SCAN+rVV10, optB88-vdW and RPBE. In the model all sites are alike, and each fragment and top has the best place that was found, so on this face every site can act as the step's edge, and the terraces have no paths of their own. As the precursor lands, a ligand already lets go of much of its hold on the metal, so its binding includes that, and its first barriers aren't those of the whole molecule. Whether a search finds such a form is partly chance, and can make similar precursors' binding differ by over 2 eV. The precursor's carbon has no sink in the model's main runs, so any that stays shuts the face, and limits the growth by assumption. A lack of deposition by the precursor alone, or a window's upper end, is therefore no sign that it's stable. In the other limit, if its carbon can also become graphite with no barrier, which may be too easy, the precursor alone still stops up to 650 °C in rev-vdW-DF2. Other residues, or fragments that don't reach bare C, can still shut the face, so that is no sign of stability either.", "rev-vdW-DF2": 323.0, "r²SCAN+rVV10": 323.0, "optB88-vdW": 323.0, "RPBE": 323.0}], "agreement": {"margin": 25.0, "all methods but RPBE": {"on_each_member's_sign": {"agree": 4, "disagree": 0}, "on_each_pair's_order": {"agree": 0, "disagree": 0, "too_close_to_tell": 6}}, "all methods": {"on_each_member's_sign": {"agree": 4, "disagree": 0}, "on_each_pair's_order": {"agree": 0, "disagree": 0, "too_close_to_tell": 6}}, "r²SCAN+rVV10 against rev-vdW-DF2": {"on_each_member's_sign": {"agree": 4, "disagree": 0}, "on_each_pair's_order": {"agree": 0, "disagree": 0, "too_close_to_tell": 6}, "mean_difference": 0.0, "mean_absolute_difference_as_percent_of_the_mean_size": 0.0, "mean_absolute_difference_in_changes_between_members_as_percent_of_their_mean_size": null}, "optB88-vdW against rev-vdW-DF2": {"on_each_member's_sign": {"agree": 4, "disagree": 0}, "on_each_pair's_order": {"agree": 0, "disagree": 0, "too_close_to_tell": 6}, "mean_difference": 0.0, "mean_absolute_difference_as_percent_of_the_mean_size": 0.0, "mean_absolute_difference_in_changes_between_members_as_percent_of_their_mean_size": null}, "RPBE against rev-vdW-DF2": {"on_each_member's_sign": {"agree": 3, "disagree": 0}, "on_each_pair's_order": {"agree": 0, "disagree": 0, "too_close_to_tell": 3}, "mean_difference": 0.0, "mean_absolute_difference_as_percent_of_the_mean_size": 0.0, "mean_absolute_difference_in_changes_between_members_as_percent_of_their_mean_size": null}}}, {"quantity": "the lowest temperature at which the precursor by itself goes on depositing if its carbon can also become graphite with no barrier, in K", "methods_and_checks": ["Our own mean-field simulations of thermal ALD on one face of the film, every 25 °C from 50 to 650 °C, with rate constants from plane-wave DFT: rev-vdW-DF2's structures and vibrations, and each functional's single points. Doses are 10 Pa of the precursor for 2 s and 100 Pa of each co-reactant for 10 s. optB88-vdW is close kin to rev-vdW-DF2, and RPBE has no dispersion, which can give a molecule a false barrier to landing. The model has only the film's own surface and buries free carbon only where a quantity says so, so it can miss the decomposition that ends a real window. It assumes that by-products never return, so that an uphill cycle can run, that a dose of Si or B limits itself, and that just one layer of a compound film can react in a cycle, and mixes freely. It also assumes that H and a co-reactant's own species don't crowd the precursor's, though in DFT's layers they do. Many windows rest on that, so a note gives rev-vdW-DF2's value with shared crowding where it differs. Each cycle has its own list of steps, whose choice can change a carbon-bearing precursor's growth hundreds of times, and decide whether there is any. A full layer can jam, since a step's products need their whole size in it, which can give a false lack of growth. Growth can be very sensitive to those sizes: making one residue 7% smaller cut one cycle's a hundredfold, and giving fragments that differ only in H their own sizes, in place of one, moved some onsets by over 200 K, in several functionals alike. Growth counts as the film's where it's near its composition, the precursor doesn't go on depositing with its residues, and no one foreign solid stays favoured, with over one atom a nm² of its foreign elements on the face, through all the doses (in unlimited growth, the precursor's) of the last cycle, or of most of the last ones where they swing. One usually is after some dose, so a real film may be impure. Growth doesn't count as self-limited where a longer dose of the precursor, or of a co-reactant with Al or Zn, was found to raise the deposit steeply, to several layers. All four functionals put every checked deposition from a halide, a carbonyl or RuO4 too far uphill, by about half of its enthalpy's mean size, so a lack of growth, or etching, may be false even where they agree. This model missed our pass mark against published processes (70% of each outcome right, and temperatures within 50 K, better than guessing their median and 75% in order). So did an earlier version, whose cases guided its changes. It ran at its own doses, on flat faces, and is fitted to no case, but wasn't built blind to any. Growth counted, self-limited or not, at any temperature that the paper tried, unless one foreign solid stayed favoured. The figures are rev-vdW-DF2's. Its new cases are too few for a pass. Of 6 processes that grew the metal, it grew it in 3, but all of those are just old cases with one more dose. In 6 that grew an oxide or a nitride, it grew no metal, but nothing else either. For 7 precursors, its temperatures of decomposition were a mean 219 K from the published ones (42% of the absolute temperature; +162 K with its sign), or 120 K (23%; +40 K) if their carbon can become graphite, against 85 K for guessing their median. Many of the published ones are only upper bounds, and one is disputed. On the old cases, which are no test of the changes, it grew the metal in 19 of the 24 that did (RPBE in 4, and rev-vdW-DF2 in 2 if every adsorbate crowds every other), and wrongly in 3 of the 11 that didn't. It was off by 78 K (16%; +58 K) in 18 lowest reported temperatures of growth, against 47 K for guessing, and by 267 K (50%; +255 K) in 8 of decomposition, or 126 K (24%; +37 K) with graphite, against 86 K. Temperatures outside 50 to 650 °C count as those ends, and without graphite 9 of the 15 precursors didn't decompose below 650 °C. Most of the processes that grew the metal burn the ligands of Ru, Rh or Ir, and none confirms the model's growth from a chloride, or of a silicide or an aluminide. The model also missed our pass mark on published processes for Co, Cu, Ni, Pt, W and four nitrides, with no silicide or aluminide among them. They were listed beforehand, but the model was then changed after runs on closely related cycles, and a few weren't calculated. In rev-vdW-DF2 it grew the metal in 13 of 15 that did (7 if every adsorbate crowds every other, and 4 in RPBE), though two of those were only a Cu precursor's own decomposition. The count stayed at 13 until more of nitrogen's steps were added, which made it 14, but that came after these results had been seen, so the gain is no test. It grew the metal in just 2 of 12 more that had been set aside as poorer tests. It grew a conducting nitride in 2 of 10 that did, and only from 450 °C. Of 28 that gave an oxide, another nitride or nothing, it wrongly grew the conductor in 11 (4 with that crowding), and nothing in 14. With O₂ or O₃ as the only co-reactant, all 12 processes of Co, Cu, Ni and W really gave oxides, but it gave the metal in 7. It was off by a mean 122 K (23% of the absolute temperature; +89 K with its sign) in 11 lowest reported temperatures of growth, most of all on the nitrides, against 79 K for guessing their median. In 11 temperatures of decomposition, many only bounds and none on Cu or Ni, it was off by 264 K (51%; +264 K), or 135 K (26%; +84 K) with graphite, against 66 K. Those figures count as 650 °C the 2 that didn't grow below that, and the 7 that didn't decompose (1 with graphite)."], "members": [{"member": "Ir(C2H4)2(acac)", "note": "In the model all sites are alike, and each fragment and top has the best place that was found, so on this face every site can act as the step's edge, and the terraces have no paths of their own. The precursor's carbon has no sink in the model's main runs, so any that stays shuts the face, and limits the growth by assumption. A lack of deposition by the precursor alone, or a window's upper end, is therefore no sign that it's stable. In the other limit, if its carbon can also become graphite with no barrier, which may be too easy, the precursor alone first goes on depositing at 200 °C in rev-vdW-DF2. Only bare C atoms and chains become graphite, so any other fragments can jam the face, and delay that by over 100 K.", "rev-vdW-DF2": 473.0, "r²SCAN+rVV10": 498.0, "optB88-vdW": 498.0, "RPBE": 573.0}, {"member": "Ir(acac)(CO)2", "note": "In the model all sites are alike, and each fragment and top has the best place that was found, so on this face every site can act as the step's edge, and the terraces have no paths of their own. As the precursor lands, a ligand already lets go of much of its hold on the metal, so its binding includes that, and its first barriers aren't those of the whole molecule. Whether a search finds such a form is partly chance, and can make similar precursors' binding differ by over 2 eV. The precursor's carbon has no sink in the model's main runs, so any that stays shuts the face, and limits the growth by assumption. A lack of deposition by the precursor alone, or a window's upper end, is therefore no sign that it's stable. In the other limit, if its carbon can also become graphite with no barrier, which may be too easy, the precursor alone first goes on depositing at 200 °C in rev-vdW-DF2. Only bare C atoms and chains become graphite, so any other fragments can jam the face, and delay that by over 100 K.", "rev-vdW-DF2": 473.0, "r²SCAN+rVV10": 498.0, "optB88-vdW": 498.0, "RPBE": 448.0}, {"member": "Ir(acac)3", "note": "No temperature can be given in RPBE. In the model all sites are alike, and each fragment and top has the best place that was found, so on this face every site can act as the step's edge, and the terraces have no paths of their own. The precursor's carbon has no sink in the model's main runs, so any that stays shuts the face, and limits the growth by assumption. A lack of deposition by the precursor alone, or a window's upper end, is therefore no sign that it's stable. In the other limit, if its carbon can also become graphite with no barrier, which may be too easy, the precursor alone first goes on depositing at 250 °C in rev-vdW-DF2. Only bare C atoms and chains become graphite, so any other fragments can jam the face, and delay that by over 100 K.", "rev-vdW-DF2": 523.0, "r²SCAN+rVV10": 548.0, "optB88-vdW": 498.0}, {"member": "Ir(hfac)(CO)2", "note": "No temperature can be given in rev-vdW-DF2, optB88-vdW and RPBE. In the model all sites are alike, and each fragment and top has the best place that was found, so on this face every site can act as the step's edge, and the terraces have no paths of their own. As the precursor lands, a ligand already lets go of much of its hold on the metal, so its binding includes that, and its first barriers aren't those of the whole molecule. Whether a search finds such a form is partly chance, and can make similar precursors' binding differ by over 2 eV. The precursor's carbon has no sink in the model's main runs, so any that stays shuts the face, and limits the growth by assumption. A lack of deposition by the precursor alone, or a window's upper end, is therefore no sign that it's stable. In the other limit, if its carbon can also become graphite with no barrier, which may be too easy, the precursor alone still stops up to 650 °C in rev-vdW-DF2. Other residues, or fragments that don't reach bare C, can still shut the face, so that is no sign of stability either.", "r²SCAN+rVV10": 923.0}], "agreement": {"margin": 25.0, "all methods but RPBE": {"on_each_member's_sign": {"agree": 3, "disagree": 0}, "on_each_pair's_order": {"agree": 0, "disagree": 0, "too_close_to_tell": 3}}, "all methods": {"on_each_member's_sign": {"agree": 3, "disagree": 0}, "on_each_pair's_order": {"agree": 0, "disagree": 0, "too_close_to_tell": 3}}, "rev-vdW-DF2 against r²SCAN+rVV10": {"on_each_member's_sign": {"agree": 3, "disagree": 0}, "on_each_pair's_order": {"agree": 2, "disagree": 0, "too_close_to_tell": 1}, "mean_difference": -25.0, "mean_absolute_difference_as_percent_of_the_mean_size": 4.9, "mean_absolute_difference_in_changes_between_members_as_percent_of_their_mean_size": 0.0}, "optB88-vdW against r²SCAN+rVV10": {"on_each_member's_sign": {"agree": 3, "disagree": 0}, "on_each_pair's_order": {"agree": 0, "disagree": 0, "too_close_to_tell": 3}, "mean_difference": -16.7, "mean_absolute_difference_as_percent_of_the_mean_size": 3.2, "mean_absolute_difference_in_changes_between_members_as_percent_of_their_mean_size": 100.0}, "RPBE against r²SCAN+rVV10": {"on_each_member's_sign": {"agree": 2, "disagree": 0}, "on_each_pair's_order": {"agree": 0, "disagree": 0, "too_close_to_tell": 1}, "mean_difference": 12.5, "mean_absolute_difference_as_percent_of_the_mean_size": 12.6, "mean_absolute_difference_in_changes_between_members_as_percent_of_their_mean_size": null}}}, {"quantity": "the width of the film's window of self-limited growth up to 400 °C, in K (25 for each temperature in it)", "methods_and_checks": ["Our own mean-field simulations of thermal ALD on one face of the film, every 25 °C from 50 to 650 °C, with rate constants from plane-wave DFT: rev-vdW-DF2's structures and vibrations, and each functional's single points. Doses are 10 Pa of the precursor for 2 s and 100 Pa of each co-reactant for 10 s. optB88-vdW is close kin to rev-vdW-DF2, and RPBE has no dispersion, which can give a molecule a false barrier to landing. The model has only the film's own surface and buries free carbon only where a quantity says so, so it can miss the decomposition that ends a real window. It assumes that by-products never return, so that an uphill cycle can run, that a dose of Si or B limits itself, and that just one layer of a compound film can react in a cycle, and mixes freely. It also assumes that H and a co-reactant's own species don't crowd the precursor's, though in DFT's layers they do. Many windows rest on that, so a note gives rev-vdW-DF2's value with shared crowding where it differs. Each cycle has its own list of steps, whose choice can change a carbon-bearing precursor's growth hundreds of times, and decide whether there is any. A full layer can jam, since a step's products need their whole size in it, which can give a false lack of growth. Growth can be very sensitive to those sizes: making one residue 7% smaller cut one cycle's a hundredfold, and giving fragments that differ only in H their own sizes, in place of one, moved some onsets by over 200 K, in several functionals alike. Growth counts as the film's where it's near its composition, the precursor doesn't go on depositing with its residues, and no one foreign solid stays favoured, with over one atom a nm² of its foreign elements on the face, through all the doses (in unlimited growth, the precursor's) of the last cycle, or of most of the last ones where they swing. One usually is after some dose, so a real film may be impure. Growth doesn't count as self-limited where a longer dose of the precursor, or of a co-reactant with Al or Zn, was found to raise the deposit steeply, to several layers. All four functionals put every checked deposition from a halide, a carbonyl or RuO4 too far uphill, by about half of its enthalpy's mean size, so a lack of growth, or etching, may be false even where they agree. This model missed our pass mark against published processes (70% of each outcome right, and temperatures within 50 K, better than guessing their median and 75% in order). So did an earlier version, whose cases guided its changes. It ran at its own doses, on flat faces, and is fitted to no case, but wasn't built blind to any. Growth counted, self-limited or not, at any temperature that the paper tried, unless one foreign solid stayed favoured. The figures are rev-vdW-DF2's. Its new cases are too few for a pass. Of 6 processes that grew the metal, it grew it in 3, but all of those are just old cases with one more dose. In 6 that grew an oxide or a nitride, it grew no metal, but nothing else either. For 7 precursors, its temperatures of decomposition were a mean 219 K from the published ones (42% of the absolute temperature; +162 K with its sign), or 120 K (23%; +40 K) if their carbon can become graphite, against 85 K for guessing their median. Many of the published ones are only upper bounds, and one is disputed. On the old cases, which are no test of the changes, it grew the metal in 19 of the 24 that did (RPBE in 4, and rev-vdW-DF2 in 2 if every adsorbate crowds every other), and wrongly in 3 of the 11 that didn't. It was off by 78 K (16%; +58 K) in 18 lowest reported temperatures of growth, against 47 K for guessing, and by 267 K (50%; +255 K) in 8 of decomposition, or 126 K (24%; +37 K) with graphite, against 86 K. Temperatures outside 50 to 650 °C count as those ends, and without graphite 9 of the 15 precursors didn't decompose below 650 °C. Most of the processes that grew the metal burn the ligands of Ru, Rh or Ir, and none confirms the model's growth from a chloride, or of a silicide or an aluminide. The model also missed our pass mark on published processes for Co, Cu, Ni, Pt, W and four nitrides, with no silicide or aluminide among them. They were listed beforehand, but the model was then changed after runs on closely related cycles, and a few weren't calculated. In rev-vdW-DF2 it grew the metal in 13 of 15 that did (7 if every adsorbate crowds every other, and 4 in RPBE), though two of those were only a Cu precursor's own decomposition. The count stayed at 13 until more of nitrogen's steps were added, which made it 14, but that came after these results had been seen, so the gain is no test. It grew the metal in just 2 of 12 more that had been set aside as poorer tests. It grew a conducting nitride in 2 of 10 that did, and only from 450 °C. Of 28 that gave an oxide, another nitride or nothing, it wrongly grew the conductor in 11 (4 with that crowding), and nothing in 14. With O₂ or O₃ as the only co-reactant, all 12 processes of Co, Cu, Ni and W really gave oxides, but it gave the metal in 7. It was off by a mean 122 K (23% of the absolute temperature; +89 K with its sign) in 11 lowest reported temperatures of growth, most of all on the nitrides, against 79 K for guessing their median. In 11 temperatures of decomposition, many only bounds and none on Cu or Ni, it was off by 264 K (51%; +264 K), or 135 K (26%; +84 K) with graphite, against 66 K. Those figures count as 650 °C the 2 that didn't grow below that, and the 7 that didn't decompose (1 with graphite)."], "members": [{"member": "Ir(C2H4)2(acac)", "note": "In the model all sites are alike, and each fragment and top has the best place that was found, so on this face every site can act as the step's edge, and the terraces have no paths of their own. The precursor's carbon has no sink in the model's main runs, so any that stays shuts the face, and limits the growth by assumption. A lack of deposition by the precursor alone, or a window's upper end, is therefore no sign that it's stable. In the other limit, if its carbon can also become graphite with no barrier, which may be too easy, the precursor alone first goes on depositing at 200 °C in rev-vdW-DF2. Only bare C atoms and chains become graphite, so any other fragments can jam the face, and delay that by over 100 K.", "rev-vdW-DF2": 0.0, "r²SCAN+rVV10": 0.0, "optB88-vdW": 0.0, "RPBE": 0.0}, {"member": "Ir(acac)(CO)2", "note": "In the model all sites are alike, and each fragment and top has the best place that was found, so on this face every site can act as the step's edge, and the terraces have no paths of their own. As the precursor lands, a ligand already lets go of much of its hold on the metal, so its binding includes that, and its first barriers aren't those of the whole molecule. Whether a search finds such a form is partly chance, and can make similar precursors' binding differ by over 2 eV. The precursor's carbon has no sink in the model's main runs, so any that stays shuts the face, and limits the growth by assumption. A lack of deposition by the precursor alone, or a window's upper end, is therefore no sign that it's stable. In the other limit, if its carbon can also become graphite with no barrier, which may be too easy, the precursor alone first goes on depositing at 200 °C in rev-vdW-DF2. Only bare C atoms and chains become graphite, so any other fragments can jam the face, and delay that by over 100 K.", "rev-vdW-DF2": 0.0, "r²SCAN+rVV10": 0.0, "optB88-vdW": 0.0, "RPBE": 0.0}, {"member": "Ir(acac)3", "note": "In the model all sites are alike, and each fragment and top has the best place that was found, so on this face every site can act as the step's edge, and the terraces have no paths of their own. The precursor's carbon has no sink in the model's main runs, so any that stays shuts the face, and limits the growth by assumption. A lack of deposition by the precursor alone, or a window's upper end, is therefore no sign that it's stable. In the other limit, if its carbon can also become graphite with no barrier, which may be too easy, the precursor alone first goes on depositing at 250 °C in rev-vdW-DF2. Only bare C atoms and chains become graphite, so any other fragments can jam the face, and delay that by over 100 K.", "rev-vdW-DF2": 0.0, "r²SCAN+rVV10": 0.0, "optB88-vdW": 0.0, "RPBE": 0.0}, {"member": "Ir(hfac)(CO)2", "note": "In the model all sites are alike, and each fragment and top has the best place that was found, so on this face every site can act as the step's edge, and the terraces have no paths of their own. As the precursor lands, a ligand already lets go of much of its hold on the metal, so its binding includes that, and its first barriers aren't those of the whole molecule. Whether a search finds such a form is partly chance, and can make similar precursors' binding differ by over 2 eV. The precursor's carbon has no sink in the model's main runs, so any that stays shuts the face, and limits the growth by assumption. A lack of deposition by the precursor alone, or a window's upper end, is therefore no sign that it's stable. In the other limit, if its carbon can also become graphite with no barrier, which may be too easy, the precursor alone still stops up to 650 °C in rev-vdW-DF2. Other residues, or fragments that don't reach bare C, can still shut the face, so that is no sign of stability either.", "rev-vdW-DF2": 0.0, "r²SCAN+rVV10": 0.0, "optB88-vdW": 0.0, "RPBE": 0.0}, {"member": "IrF6", "note": "With shared crowding, 0 K. At 125 °C rev-vdW-DF2 favours solid Ir3Si4 after Si2H6, by 1.07 eV an atom. The model keeps such atoms on top, for another dose to remove, so a real film may be less pure, or that solid. In the model all sites are alike, and each fragment and top has the best place that was found, so on this face every site can act as the step's edge, and the terraces have no paths of their own. IrF4 leaves as fast as its vapour pressure in the model allows at 50 to 75 °C in r²SCAN+rVV10; 50 °C in optB88-vdW. That rate is an upper bound, and the pressure can be several powers of ten off, so any etching, onset or end of growth there is unsure.", "rev-vdW-DF2": 150.0, "r²SCAN+rVV10": 350.0, "optB88-vdW": 175.0, "RPBE": 0.0}], "agreement": {"margin": 25.0, "all methods but RPBE": {"on_each_member's_sign": {"agree": 1, "disagree": 0, "too_close_to_tell": 4}, "on_each_pair's_order": {"agree": 4, "disagree": 0, "too_close_to_tell": 6}}, "all methods": {"on_each_member's_sign": {"agree": 0, "disagree": 0, "too_close_to_tell": 5}, "on_each_pair's_order": {"agree": 0, "disagree": 0, "too_close_to_tell": 10}}, "r²SCAN+rVV10 against rev-vdW-DF2": {"on_each_member's_sign": {"agree": 1, "disagree": 0, "too_close_to_tell": 4}, "on_each_pair's_order": {"agree": 4, "disagree": 0, "too_close_to_tell": 6}, "mean_difference": 40.0, "mean_absolute_difference_as_percent_of_the_mean_size": 133.3, "mean_absolute_difference_in_changes_between_members_as_percent_of_their_mean_size": 133.3}, "optB88-vdW against rev-vdW-DF2": {"on_each_member's_sign": {"agree": 1, "disagree": 0, "too_close_to_tell": 4}, "on_each_pair's_order": {"agree": 4, "disagree": 0, "too_close_to_tell": 6}, "mean_difference": 5.0, "mean_absolute_difference_as_percent_of_the_mean_size": 16.7, "mean_absolute_difference_in_changes_between_members_as_percent_of_their_mean_size": 16.7}, "RPBE against rev-vdW-DF2": {"on_each_member's_sign": {"agree": 0, "disagree": 0, "too_close_to_tell": 5}, "on_each_pair's_order": {"agree": 0, "disagree": 0, "too_close_to_tell": 10}, "mean_difference": -30.0, "mean_absolute_difference_as_percent_of_the_mean_size": 100.0, "mean_absolute_difference_in_changes_between_members_as_percent_of_their_mean_size": 100.0}}}]}